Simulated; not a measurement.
{"material": "Ti3B4", "structure_type": "space group Immm", "space_group": "Immm (71)", "method": "Plane-wave PAW DFT, on a perfect, fully ordered crystal. r²SCAN, PBEsol and RPBE each relaxed it at 0 K within its space group, and searched its primitive cell for a lower electronic or magnetic state. Each keeps its own lattice. The main method is r²SCAN, whose lattice and moments any further method takes, with no such search. Spin–orbit coupling is left out unless it's named. The values are thermal means at 295 K over the interpolated bands' Fermi surface, of both spins. ρλ is the resistivity times the mean free path if every state has the same path, and at equal specularity and reflection a lower one usually means that walls and grain boundaries cost less. Its mean is that of the mean conductivity. The ballistic conductance is per area of the named plane. Sheets are counted in the double-zone scheme where the space group sticks bands together. A separate HSE06 run did search for a lower state, and the doubts give its result. These values have no lab check of their own.", "conventional_cell_by_method": {"r²SCAN": {"a_A": 3.033, "b_A": 3.2565, "c_A": 13.7196}, "PBEsol": {"a_A": 3.0218, "b_A": 3.2272, "c_A": 13.6494}, "RPBE": {"a_A": 3.0571, "b_A": 3.2846, "c_A": 13.8294}}, "primitive_cell_in_r²SCAN": {"vectors_A": [[-1.5165, 1.6282, 6.8598], [1.5165, -1.6282, 6.8598], [1.5165, 1.6282, -6.8598]], "fractional_sites": [["Ti", 0.0, 0.0, 0.0], ["Ti", 0.1852, 0.6852, 0.5], ["Ti", 0.8148, 0.3148, 0.5], ["B", 0.4357, 0.4357, 0.0], ["B", 0.5643, 0.5643, 0.0], ["B", 0.3682, 0.8682, 0.5], ["B", 0.6318, 0.1318, 0.5]]}, "by_method": {"r²SCAN": {"rho_lambda_1e-16_ohm_m2": {"along a": 8.61, "along b": 19.5, "along c": 21.3, "mean": 14.0}, "ballistic_conductance_1e15_S_m2": {"(001)": 0.406, "(100)": 0.722, "(010)": 0.418, "(110)": 0.616, "(101)": 0.711, "(011)": 0.421, "(111)": 0.611, "mean over all planes": 0.536}, "area_of_both_spins_per_A2": 21.8, "mean_speed_1e5_m_s": 4.77, "states_per_eV_and_atom": 0.297}, "PBEsol": {"rho_lambda_1e-16_ohm_m2": {"along a": 8.51, "along b": 18.6, "along c": 20.9, "mean": 13.7}, "ballistic_conductance_1e15_S_m2": {"(001)": 0.414, "(100)": 0.731, "(010)": 0.431, "(110)": 0.63, "(101)": 0.721, "(011)": 0.435, "(111)": 0.625, "mean over all planes": 0.548}, "area_of_both_spins_per_A2": 22.3, "mean_speed_1e5_m_s": 4.46, "states_per_eV_and_atom": 0.319}, "RPBE": {"rho_lambda_1e-16_ohm_m2": {"along a": 8.74, "along b": 19.5, "along c": 21.3, "mean": 14.1}, "ballistic_conductance_1e15_S_m2": {"(001)": 0.404, "(100)": 0.712, "(010)": 0.417, "(110)": 0.611, "(101)": 0.702, "(011)": 0.42, "(111)": 0.606, "mean over all planes": 0.532}, "area_of_both_spins_per_A2": 21.7, "mean_speed_1e5_m_s": 4.34, "states_per_eV_and_atom": 0.333}, "r²SCAN with spin–orbit coupling": {"rho_lambda_1e-16_ohm_m2": {"along a": 8.6, "along b": 19.6, "along c": 21.4, "mean": 14.0}, "ballistic_conductance_1e15_S_m2": {"(001)": 0.404, "(100)": 0.723, "(010)": 0.417, "(110)": 0.616, "(101)": 0.712, "(011)": 0.421, "(111)": 0.611, "mean over all planes": 0.535}, "area_of_both_spins_per_A2": 21.8, "mean_speed_1e5_m_s": 4.77, "states_per_eV_and_atom": 0.297}, "LAK": {"rho_lambda_1e-16_ohm_m2": {"along a": 8.68, "along b": 19.6, "along c": 22.2, "mean": 14.2}, "ballistic_conductance_1e15_S_m2": {"(001)": 0.394, "(100)": 0.716, "(010)": 0.414, "(110)": 0.61, "(101)": 0.705, "(011)": 0.417, "(111)": 0.605, "mean over all planes": 0.528}, "area_of_both_spins_per_A2": 21.5, "mean_speed_1e5_m_s": 4.96, "states_per_eV_and_atom": 0.282}, "TASK": {"rho_lambda_1e-16_ohm_m2": {"along a": 8.59, "along b": 19.9, "along c": 21.1, "mean": 14.0}, "ballistic_conductance_1e15_S_m2": {"(001)": 0.409, "(100)": 0.724, "(010)": 0.415, "(110)": 0.614, "(101)": 0.714, "(011)": 0.418, "(111)": 0.609, "mean over all planes": 0.535}, "area_of_both_spins_per_A2": 21.8, "mean_speed_1e5_m_s": 5.06, "states_per_eV_and_atom": 0.28}, "HSE06": {"rho_lambda_1e-16_ohm_m2": {"along a": 8.79, "along b": 20.6, "along c": 24.7, "mean": 14.8}, "ballistic_conductance_1e15_S_m2": {"(001)": 0.363, "(100)": 0.701, "(010)": 0.398, "(110)": 0.591, "(101)": 0.69, "(011)": 0.4, "(111)": 0.586, "mean over all planes": 0.507}, "area_of_both_spins_per_A2": 20.7, "mean_speed_1e5_m_s": 6.05, "states_per_eV_and_atom": 0.221}}, "mean_rho_lambda": {"range_across_methods_as_percent_of_their_mean": 7.8, "over_copper's_in_the_same_functional": {"r²SCAN": 2.13, "PBEsol": 2.1, "RPBE": 2.04, "r²SCAN with spin–orbit coupling": 2.13, "LAK": 2.15, "TASK": 2.13, "HSE06": 2.25}}, "sheets_in_r²SCAN_at_0_K_with_at_least_1_percent_of_the_area": [{"copies": 1, "form": "open", "percent_of_the_area": 47.0, "mean_speed_1e5_m_s": 4.99}, {"copies": 2, "form": "open", "percent_of_the_area": 41.0, "mean_speed_1e5_m_s": 4.85}, {"copies": 2, "form": "closed, around holes", "percent_of_the_area": 7.4, "mean_speed_1e5_m_s": 3.73}, {"copies": 1, "form": "closed, around electrons", "percent_of_the_area": 3.2, "mean_speed_1e5_m_s": 3.09}, {"copies": 2, "form": "closed, around holes", "percent_of_the_area": 1.5, "mean_speed_1e5_m_s": 3.69}], "percent_of_the_projected_states_within_0.1_eV_of_the_Fermi_level_in_r²SCAN": {"Ti s": 2, "Ti p": 1, "Ti d": 85, "B s": 1, "B p": 12}, "notes_on_the_results": {"doubts": ["In HSE06 the program warned of a possible lower state, with a gap or unpaired spins, though true metals can get that warning too. A search of the primitive cell found none."]}, "run_times": ["r²SCAN relaxation of the crystal, with a search for lower electronic states, in the DFT code (7 atoms): 1,448 s on 32 vCPUs (Intel Xeon).", "relaxation of the crystal, with no result as it ran out of memory, 2 runs: 346 to 873 s each on 32 vCPUs (AMD EPYC, Intel Xeon).", "PBEsol relaxation of the crystal, with a search for lower electronic states, in the DFT code (7 atoms): 64 s on one H100.", "RPBE relaxation of the crystal, with a search for lower electronic states, in the DFT code (7 atoms): 63 s on one H100.", "r²SCAN Fermi surface, in the DFT code (7 atoms): 93 s on 16 vCPUs (Intel Xeon 6975P-C).", "PBEsol Fermi surface, in the DFT code (7 atoms): 38 s on 16 vCPUs (Intel Xeon 6975P-C).", "RPBE Fermi surface, in the DFT code (7 atoms): 52 s on 16 vCPUs (Intel Xeon 6975P-C).", "r²SCAN with spin–orbit coupling Fermi surface, in the DFT code (7 atoms): 247 s on 16 vCPUs (Intel Xeon).", "LAK Fermi surface, in the DFT code (7 atoms): 60 s on 16 vCPUs (Intel Xeon).", "TASK Fermi surface, in the DFT code (7 atoms): 90 s on 16 vCPUs (Intel Xeon).", "HSE06 Fermi surface, in the DFT code (7 atoms): 120 s on 16 vCPUs (Intel Xeon 6975P-C).", "HSE06 Fermi surface after a search for lower electronic states, in the DFT code (7 atoms): 720 s on 16 vCPUs (Intel Xeon 6975P-C)."]}